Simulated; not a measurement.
{"formula": "SrY2Sn2", "space_group": "P4/mbm", "property": "orbital make-up of the electronic states", "method": {"name": "r²SCAN, with Löwdin's projections of the states", "program": "our DFT code", "known_error": "In our tests on 61 crystals, our DFT code and VASP agreed within 0.05 eV on a centre and 1 point on a share nine times in ten, but another choice of orbitals often changes a share by 10 to 60% of itself, and typically moves a centre by 0.1 eV, or by 0.3 for an early metal's d and 0.7 for a metal's p."}, "notes": ["Our DFT code projects the states on free atoms' orbitals, made orthogonal by Löwdin's method, and our own script averages over energy, so counts and shares are approximate.", "A shell's centre is the mean energy of the middle 80% of its filled states, over all its element's atoms, and its marks are the means around their 10% and 90% points. Its count includes its share of the bonds, so a formally empty shell has one too.", "Energies are from the Fermi level, and states are counted down to −17 eV. A shell may have gaps between its marks, so its centre is a mean and needn't be a level. Weight in a distant band can pull a mark far out, and the centre too.", "Densities of states are of both spins, and are converged to about 5%, except beside narrow peaks and in dips. Those at the Fermi level are averaged over about 0.1 eV, so beside a steep edge they take in its tail.", "The rest of the states lies in shells that aren't named, such as most elements' outer s, or in no orbital, as between the atoms. Most metals' empty p shells aren't projected on, so their neighbours' counts and shares take in part of that weight.", "The empty d shell of Sr is projected on for the shares, and not for the counts.", "The d shells of Sr and Y are wide enough to take in part of the neighbours' states, so their weight in the filled states and at the Fermi level can be too high.", "These states are calculated without spin–orbit coupling, which would split Sn 5p."], "caution": "The crystal's structure or ground state is in some doubt; see the notes after the results.", "structure": {"cell": {"a": 8.294, "c": 4.46}, "sites": [["Y", "4g", 0.1738, 0.6738, 0], ["Sr", "2b", 0, 0, 0.5], ["Sn", "4h", 0.3771, 0.8771, 0.5]], "relaxed_in": "r²SCAN", "starting_structure": "a guess, made by putting other elements into a structure that a learned potential had relaxed, and scaling its cell"}, "values": {"filled_shells": {"Y 4d": {"electrons_per_atom": 2.1, "centre_eV": -1.5, "lower_mark_eV": -5.4, "upper_mark_eV": -0.3}, "Sn 5s": {"electrons_per_atom": 1.4, "centre_eV": -7.51, "lower_mark_eV": -8.8, "upper_mark_eV": -5.2}, "Sn 5p": {"electrons_per_atom": 3.3, "centre_eV": -2.19, "lower_mark_eV": -4.2, "upper_mark_eV": -0.8}}, "states_at_the_fermi_level_per_eV_per_atom": 0.56, "mean_states_per_eV_per_atom_in_ranges_from_the_fermi_level": {"−1.5 to 0 eV": 0.64, "−0.3 to 0 eV": 0.52, "0 to 0.3 eV": 0.8, "0 to 1.5 eV": 0.75}, "shares_at_the_fermi_level_percent": {"Y 4d": 52, "Sn 5p": 23, "Sr 4d": 17, "Sn 5s": 2, "the rest": 6}, "states_at_the_fermi_level_per_eV_per_atom_of_its_element": {"Y 4d": 0.73, "Sr 4d": 0.47, "Sn 5s": 0.023, "Sn 5p": 0.33}}, "ground_state": {"method": "r²SCAN", "program": "our DFT code", "energy_above_hull_meV_per_atom": 202, "magnetic_order": "antiferromagnetic"}, "notes_on_the_results": {"notes": ["Within 1.5 eV of the Fermi level the density of states, per eV and atom and averaged over about 0.1 eV, is highest (1.05) at −0.45 eV. It stays above half of that from −0.58 to −0.12 eV. Within 1.5 eV of the Fermi level it is lowest (0.29) at −0.70 eV.", "The remaining notes are on the crystal's structure and ground state.", "Only some starts reach its moments, and DFT often gives such a metal moments that the real one lacks, so this one's may not be real.", "In its magnetic order, a distortion strains the crystal by up to 0.3%, which is averaged out in the structure that is given."]}, "run_times": {"this_property": ["Our DFT code, r²SCAN single point with density of states, 4 runs (10 atoms, 200 k-points, 960-point k-mesh for the density of states, spin-polarised): 3.1 to 3.5 min each on 16 vCPUs (AMD EPYC), summing to 13 min.", "Of these, the runs added for the analysis of the shells (methods run: r²SCAN) used 1.8 vCPU-hours.", "Of these, the runs added for the analysis of the Fermi level (methods run: r²SCAN) used 99 vCPU-minutes.", "A calculation may also rest on runs that weren't added for it."]}}